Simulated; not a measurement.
{"formula": "Ti2Ni2Al", "space_group": "P4_2/mnm", "property": "Bader charges", "method": {"name": "r²SCAN, with Bader's analysis of the density", "program": "our DFT code", "known_error": "In our tests on over 100 crystals, our DFT code's and VASP's mean charges of an element differed by 0.01 e in the median, and by about 0.3 e at most, in perchlorates, where our DFT code's match a calculation with all the electrons."}, "notes": ["A Bader charge is not an oxidation state: in a salt it's usually smaller, and in an alloy it also counts how the atoms share the space.", "Our own script averages the atoms' charges, and gives any maximum of the density on a bond between two like atoms of a non-metal or metalloid to those atoms.", "Electrons between the atoms, as in an electride, count as an atom's unless the density has a maximum there."], "values": {"mean_charges_e": {"Ti": 1.36, "Ni": -1.64, "Al": 0.55}, "mean_basin_volumes_Å3": {"Ti": 10.1, "Ni": 17.6, "Al": 13.4}}, "structure": {"cell": {"a": 6.712, "c": 6.113}, "sites": [["Ti", "4f", 0.1573, 0.1573, 0], ["Ti", "4g", 0.3175, 0.6825, 0], ["Ni", "8j", 0.371, 0.371, 0.2217], ["Al", "4d", 0, 0.5, 0.25]], "relaxed_in": "r²SCAN", "starting_structure": "a guess, made by putting other elements into another crystal's structure, and relaxing or resizing it with learned potentials"}, "ground_state": {"method": "r²SCAN", "program": "our DFT code", "energy_above_hull_meV_per_atom": 0, "magnetic_order": "none"}, "run_times": {"this_property": ["Our DFT code, r²SCAN single point with Bader charges (20 atoms, 320 k-points): 20 s on 16 vCPUs (AMD EPYC)."]}}